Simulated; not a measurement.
{"material": "P6₃/mmc WSe₂(0001) on Fm-3m K₂O(111)", "family": "junctions of semiconductors and insulators", "design": {"substrate": "K2O", "film": "WSe2", "fit": 1}, "method": "One abrupt interface between two stoichiometric slabs in vacuum, at 0 K, with the film strained to the substrate. Indices are on the axes of each space group's standard setting. Each crystal was relaxed beforehand in r²SCAN+rVV10 in VASP. The learned potential PET-MAD ranked its faces and endings, and with D3 chose the arrangement, and but for magnetic metals and some other magnets set the film's thinning and inner displacements and each slab's far face, which DFT holds as they are. r²SCAN+rVV10 in our DFT code (PAW, 480 eV, dipole correction) relaxed up to 6 Å on each side of the interface, and the same atoms of each slab alone, for up to three pairs of endings. The values are those of the pair with the highest work of separation less the cost of its two cuts, which is the potential's less what the bare slabs gain in DFT. Band edges are those of the unstrained bulk crystals in HSE06, plus any spin–orbit shift from r²SCAN in VASP, lined up by the atoms' potentials in each slab's middle, and followed to the interface along any field there.", "check_against_measurements": {"summary": "The valence offsets were compared with published measurements on 103 pairs, whatever face was measured, and the conduction offsets on 40, many of them derived from measured gaps. They were 0.91 and 0.93 eV off (root mean square). Half of the valence offsets were within 0.38 eV, but 19 missed by over 1 eV, and the worst by 3.9 eV. Sorted afterwards, those with a face that is said to be made neutral by a partly filled plane, or with a warning of a field, did no better than predicting no change, and those with a gap of over 6 eV were about 1.2 eV off. The work and the dipole are unchecked. About a fifth of the library was added after this comparison: most of its magnets, ordered alloys and semimetals, every crystal of over 24 atoms, and those with Pr, Nd or a noble gas.", "properties": {"valence offset": {"bar": "missed, with a mean error in a change of 0.92 eV, against a bar of 0.35 and 1.76 for predicting no change", "least_change_taken_as_resolved": "0.95 eV"}, "conduction offset": {"bar": "missed, with a mean error in a change of 0.70 eV, against a bar of 0.35 and 1.42 for predicting no change", "least_change_taken_as_resolved": "0.95 eV"}}}, "known_limit": "Our DFT code often warns that a k-mesh, which is shifted off Γ, lacks the crystal's symmetry. For 107 bulk crystals with that warning, the HSE06 gaps were within 0.1 eV of VASP's. Its effect on the slabs is untested.", "warnings": ["Nothing tests how far the two crystals would react in time, or whether this interface could be grown. Other faces, endings or oxygen contents can give very different values."], "caution": "Some of these results are doubtful; see the notes after them.", "substrate": {"formula": "K2O", "space_group": "Fm-3m", "lattice_lengths_A": [6.331, 6.331, 6.331], "face": "(111)", "cells_in_the_ending": 1, "outer_planes_before_relaxing": "K, O at 0.9 Å, K at 1.8 Å", "on_the_relaxed_bare_face": "each element's outermost atom lies at a depth of 0.0 Å for K and 1.0 Å for O", "hse06_gap_eV": 3.22, "r2scan_rvv10_gap_without_spin_orbit_coupling_eV": 2.21, "spin_orbit_coupling_included": false, "bare_ionisation_energy_eV": 2.76, "bare_electron_affinity_eV": -0.46}, "film": {"formula": "WSe2", "space_group": "P6_3/mmc", "lattice_lengths_A": [3.299, 3.299, 13.083], "face": "(0001)", "cells_in_the_ending": 1, "outer_planes_before_relaxing": "Se, W at 1.7 Å", "on_the_relaxed_bare_face": "each element's outermost atom lies at a depth of 0.0 Å for Se and 1.6 Å for W", "note": "The lattice lengths are the unstrained crystal's, and the bare levels the strained film's.", "hse06_gap_eV": 1.42, "r2scan_rvv10_gap_without_spin_orbit_coupling_eV": 1.12, "spin_orbit_coupling_included": true, "bare_ionisation_energy_eV": 5.24, "bare_electron_affinity_eV": 3.83}, "fit": "7 cells of WSe₂(0001) on 4 of K₂O(111), with [1-540] along [10-1], in 69.4 Å² and 144 atoms; the film is strained by +2.6% and +2.6% in the plane and −0.9% along its normal", "values": {"valence_offset_eV": -0.41, "conduction_offset_eV": -2.21, "work_of_separation_J_per_m2": 0.33, "shortest_distance_across_A": 3.24, "interface_dipole_eV": 2.07, "alignment": "staggered (type II), with the lower conduction edge in WSe₂ and the higher valence edge in K₂O"}, "standard_errors": {}, "definitions": {"valence_offset_eV": "The film's valence edge less the substrate's.", "conduction_offset_eV": "The film's conduction edge less the substrate's.", "work_of_separation_J_per_m2": "The energy to part the interface into two relaxed slabs, with the film still strained.", "shortest_distance_across_A": "The shortest distance between an atom of the substrate and one of the film.", "interface_dipole_eV": "How far joining raises the film's levels against the substrate's, from where a common vacuum level puts them."}, "search": ["the learned potential PET-MAD, with D3's dispersion, relaxed 32 placings, and has a work of separation of 0.61 J/m² for this one", "K₂O ends, before relaxing and in one cell of its face, in K, O at 0.9 Å, K at 1.8 Å", "WSe₂ ends, before relaxing and in one cell of its face, in Se, W at 1.7 Å"], "other_endings": [], "bonding": "shortest distance across 3.24 Å (Se–K, the film's atom first); contacts within 1.17 times their covalent radii and 0.7 Å of both atoms' shortest: Se–K 10.1 per nm² at 3.24–3.51 Å", "structure": {"cell_A": [[8.954, 0.0, 0.0], [-4.477, 7.754, 0.0], [0.0, 0.0, 56.0]], "symbols": "K O K K O K K O K K O K K O K K O K K O K K O K K O K K O K K O K K O K K O K K O K K O K K O K K O K K O K K O K K O K Se W Se Se W Se Se W Se Se W Se Se W Se Se W Se Se W Se Se W Se Se W Se Se W Se Se W Se Se W Se Se W Se Se W Se Se W Se Se W Se Se W Se Se W Se Se W Se Se W Se Se W Se Se W Se Se W Se Se W Se Se W Se Se W Se Se W Se Se W Se", "substrate_atoms": 60, "positions_from_the_learned_potential_A": [[2.24, 1.28, 6.67], [0.0, 2.58, 7.72], [-4.47, 7.75, 8.62], [-0.0, 2.58, 10.45], [-4.47, 7.75, 11.36], [2.24, 1.29, 12.26], [-0.0, 0.0, 14.09], [2.24, 1.29, 15.0], [0.0, 2.58, 15.91], [2.24, 1.29, 17.74], [0.0, 2.58, 18.58], [8.95, 0.0, 19.55], [0.02, 2.55, 21.45], [-4.47, 7.75, 22.2], [2.28, 1.28, 23.4], [0.0, 5.16, 6.67], [-2.24, 6.46, 7.72], [-2.24, 3.87, 8.62], [-2.24, 6.46, 10.45], [-2.24, 3.87, 11.36], [-0.0, 5.17, 12.26], [-2.24, 3.88, 14.09], [0.0, 5.17, 15.0], [-2.24, 6.46, 15.91], [0.0, 5.17, 17.74], [-2.24, 6.46, 18.59], [-2.22, 3.87, 19.57], [-2.27, 6.47, 21.42], [-2.22, 3.87, 22.19], [-0.0, 5.18, 23.22], [6.72, 1.28, 6.67], [4.48, 2.58, 7.72], [0.0, 7.75, 8.62], [4.47, 2.58, 10.45], [0.0, 7.75, 11.36], [6.72, 1.29, 12.26], [4.48, 0.0, 14.09], [6.72, 1.29, 15.0], [4.48, 2.58, 15.91], [6.72, 1.29, 17.74], [4.48, 2.58, 18.58], [4.48, 0.0, 19.56], [4.48, 2.6, 21.44], [-0.02, 7.75, 22.19], [6.71, 1.3, 23.4], [4.48, 5.16, 6.67], [2.24, 6.46, 7.72], [2.24, 3.87, 8.62], [2.24, 6.46, 10.45], [2.24, 3.87, 11.36], [4.48, 5.17, 12.26], [2.24, 3.88, 14.09], [4.48, 5.17, 15.0], [2.24, 6.46, 15.91], [4.48, 5.17, 17.74], [2.24, 6.47, 18.58], [2.24, 3.88, 19.56], [2.27, 6.48, 21.44], [2.26, 3.89, 22.19], [4.51, 5.17, 23.4], [4.51, 2.51, 49.33], [5.15, 0.67, 47.7], [4.51, 2.51, 46.06], [5.14, 0.67, 42.72], [4.5, 2.52, 41.09], [5.14, 0.67, 39.45], [4.49, 2.51, 36.24], [5.13, 0.67, 34.6], [4.49, 2.51, 32.96], [5.13, 0.69, 29.64], [4.48, 2.53, 28.02], [5.11, 0.69, 26.38], [1.95, 4.73, 49.33], [2.59, 2.88, 47.7], [1.95, 4.73, 46.06], [2.58, 2.88, 42.72], [1.95, 4.73, 41.09], [2.58, 2.88, 39.45], [1.94, 4.73, 36.24], [2.57, 2.88, 34.6], [1.93, 4.73, 32.96], [2.56, 2.9, 29.64], [1.93, 4.75, 28.02], [2.57, 2.91, 26.39], [1.31, 1.4, 49.33], [-2.53, 7.31, 47.7], [1.31, 1.4, 46.06], [-2.53, 7.31, 42.72], [1.31, 1.41, 41.09], [-2.53, 7.32, 39.45], [1.3, 1.41, 36.24], [-2.54, 7.32, 34.6], [1.3, 1.41, 32.96], [-2.56, 7.33, 29.64], [1.29, 1.42, 28.0], [-2.55, 7.32, 26.38], [-0.61, 6.94, 49.33], [0.03, 5.1, 47.7], [-0.61, 6.94, 46.06], [0.03, 5.1, 42.72], [-0.61, 6.95, 41.09], [0.03, 5.1, 39.45], [-0.62, 6.95, 36.24], [0.02, 5.1, 34.6], [-0.62, 6.94, 32.96], [0.01, 5.12, 29.65], [-0.64, 6.97, 28.02], [0.01, 5.12, 26.41], [-1.25, 3.62, 49.33], [-0.61, 1.77, 47.7], [-1.25, 3.62, 46.06], [-0.61, 1.78, 42.72], [-1.25, 3.62, 41.09], [-0.61, 1.78, 39.45], [-1.26, 3.62, 36.24], [-0.62, 1.78, 34.6], [-1.26, 3.62, 32.96], [-0.63, 1.79, 29.64], [-1.28, 3.64, 28.02], [-0.63, 1.8, 26.38], [7.07, 0.3, 49.33], [3.23, 6.21, 47.7], [7.07, 0.3, 46.06], [3.22, 6.21, 42.72], [7.06, 0.3, 41.09], [3.22, 6.21, 39.45], [7.05, 0.3, 36.24], [3.21, 6.21, 34.6], [7.05, 0.3, 32.96], [3.21, 6.23, 29.64], [7.04, 0.33, 28.01], [3.19, 6.23, 26.38], [5.15, 5.84, 49.33], [5.79, 3.99, 47.7], [5.15, 5.84, 46.06], [5.78, 3.99, 42.72], [5.14, 5.84, 41.09], [5.78, 3.99, 39.45], [5.13, 5.84, 36.24], [5.77, 3.99, 34.6], [5.13, 5.84, 32.96], [5.76, 4.01, 29.65], [5.12, 5.86, 28.0], [5.77, 4.0, 26.38]], "relaxed_positions_A": [[2.24, 1.28, 6.67], [0.0, 2.58, 7.72], [-4.47, 7.75, 8.62], [-0.0, 2.58, 10.45], [-4.47, 7.75, 11.36], [2.24, 1.29, 12.26], [0.0, 0.0, 14.09], [2.24, 1.29, 15.0], [0.0, 2.58, 15.91], [2.24, 1.29, 17.74], [0.0, 2.58, 18.62], [8.95, 0.0, 19.55], [0.01, 2.56, 21.41], [-4.47, 7.75, 22.23], [2.25, 1.28, 23.36], [0.0, 5.16, 6.67], [-2.24, 6.46, 7.72], [-2.24, 3.87, 8.62], [-2.24, 6.46, 10.45], [-2.24, 3.87, 11.36], [0.0, 5.17, 12.26], [-2.24, 3.88, 14.09], [0.0, 5.17, 15.0], [-2.24, 6.46, 15.91], [0.0, 5.17, 17.74], [-2.24, 6.46, 18.62], [-2.23, 3.87, 19.56], [-2.26, 6.47, 21.39], [-2.24, 3.87, 22.21], [-0.0, 5.18, 23.21], [6.72, 1.28, 6.67], [4.48, 2.58, 7.72], [0.0, 7.75, 8.62], [4.47, 2.58, 10.45], [0.0, 7.75, 11.36], [6.72, 1.29, 12.26], [4.48, 0.0, 14.09], [6.72, 1.29, 15.0], [4.48, 2.58, 15.91], [6.72, 1.29, 17.74], [4.48, 2.58, 18.62], [4.48, 0.0, 19.56], [4.48, 2.59, 21.41], [-0.0, 7.76, 22.21], [6.71, 1.29, 23.36], [4.48, 5.16, 6.67], [2.24, 6.46, 7.72], [2.24, 3.87, 8.62], [2.24, 6.46, 10.45], [2.24, 3.87, 11.36], [4.48, 5.17, 12.26], [2.24, 3.88, 14.09], [4.48, 5.17, 15.0], [2.24, 6.46, 15.91], [4.48, 5.17, 17.74], [2.24, 6.46, 18.62], [2.24, 3.88, 19.55], [2.26, 6.47, 21.41], [2.25, 3.88, 22.21], [4.49, 5.17, 23.36], [4.5, 2.53, 49.28], [5.14, 0.69, 47.65], [4.5, 2.53, 46.01], [5.13, 0.69, 42.68], [4.49, 2.54, 41.04], [5.13, 0.69, 39.4], [4.48, 2.54, 36.19], [5.12, 0.69, 34.55], [4.48, 2.54, 32.91], [5.12, 0.69, 29.68], [4.48, 2.53, 28.05], [5.11, 0.69, 26.41], [1.94, 4.75, 49.28], [2.58, 2.9, 47.65], [1.94, 4.75, 46.01], [2.57, 2.91, 42.68], [1.94, 4.75, 41.04], [2.57, 2.91, 39.4], [1.93, 4.75, 36.19], [2.56, 2.91, 34.55], [1.93, 4.75, 32.91], [2.56, 2.9, 29.68], [1.93, 4.75, 28.05], [2.57, 2.91, 26.41], [1.3, 1.43, 49.28], [-2.54, 7.33, 47.65], [1.3, 1.43, 46.01], [-2.54, 7.34, 42.68], [1.3, 1.43, 41.04], [-2.54, 7.34, 39.4], [1.29, 1.43, 36.19], [-2.55, 7.34, 34.55], [1.29, 1.43, 32.91], [-2.56, 7.33, 29.67], [1.29, 1.43, 28.04], [-2.55, 7.33, 26.41], [-0.62, 6.97, 49.28], [0.02, 5.12, 47.65], [-0.62, 6.96, 46.01], [0.02, 5.12, 42.68], [-0.62, 6.97, 41.04], [0.02, 5.12, 39.4], [-0.63, 6.97, 36.19], [0.01, 5.12, 34.55], [-0.63, 6.97, 32.91], [0.0, 5.12, 29.68], [-0.64, 6.97, 28.05], [0.01, 5.12, 26.44], [-1.26, 3.64, 49.28], [-0.62, 1.8, 47.65], [-1.26, 3.64, 46.01], [-0.62, 1.8, 42.68], [-1.26, 3.64, 41.04], [-0.62, 1.8, 39.4], [-1.27, 3.64, 36.19], [-0.63, 1.8, 34.55], [-1.27, 3.64, 32.91], [-0.63, 1.79, 29.67], [-1.28, 3.64, 28.05], [-0.63, 1.8, 26.41], [7.06, 0.32, 49.28], [3.22, 6.23, 47.65], [7.06, 0.32, 46.01], [3.21, 6.23, 42.68], [7.05, 0.32, 41.04], [3.21, 6.23, 39.4], [7.04, 0.32, 36.19], [3.2, 6.23, 34.55], [7.04, 0.32, 32.91], [3.2, 6.23, 29.67], [7.04, 0.32, 28.04], [3.19, 6.23, 26.41], [5.14, 5.86, 49.28], [5.78, 4.01, 47.65], [5.14, 5.86, 46.01], [5.77, 4.01, 42.68], [5.13, 5.86, 41.04], [5.77, 4.01, 39.4], [5.12, 5.86, 36.19], [5.76, 4.01, 34.55], [5.12, 5.86, 32.91], [5.76, 4.01, 29.68], [5.12, 5.85, 28.04], [5.77, 4.0, 26.41]], "largest_force_eV_per_A": 0.01}, "notes_on_the_results": {"warnings": ["Alone, the slab of K₂O has states deep in its gap, as a face that isn't fully reconstructed does. Its bare levels, the dipole and the work may therefore be far from a real surface's, and so may the line-up where the crystals hardly bond.", "The joined cell has next to no gap in r²SCAN, so the offsets depend on how the states there are filled."]}, "run_times": ["structure search with the learned potential PET-MAD and D3 (144 atoms): 180 s on 16 vCPUs (AMD EPYC).", "r²SCAN+rVV10 potentials and edges of a bulk crystal in our DFT code, 2 runs (3 to 6 atoms): 6 to 8 s each on 16 vCPUs (AMD EPYC).", "HSE06 band edges of a bulk crystal in our DFT code, 2 runs (3 to 6 atoms): 5 to 15 s each on 16 vCPUs (AMD EPYC).", "r²SCAN+rVV10 relaxation of a slab in our DFT code, 3 runs (60 to 144 atoms): 39 to 839 s each on 16 vCPUs (AMD EPYC, Intel Xeon).", "r²SCAN+rVV10 single point of a slab in our DFT code, 3 runs (60 to 144 atoms): 43 to 1,081 s each on 16 vCPUs (Intel Xeon)."]}